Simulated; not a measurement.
{"material": "C2/m HgCdO₂(11-1) on P2/c InTaO₄(11-1)", "family": "junctions of semiconductors and insulators", "design": {"substrate": "InTaO4", "film": "HgCdO2", "fit": 1}, "method": "One abrupt interface between two stoichiometric slabs in vacuum, at 0 K, with the film strained to the substrate. Indices are on the axes of each space group's standard setting. Each crystal was relaxed beforehand in r²SCAN+rVV10 in VASP. The learned potential PET-MAD ranked its faces and endings, and with D3 chose the arrangement, and but for magnetic metals and some other magnets set the film's thinning and inner displacements and each slab's far face, which DFT holds as they are. r²SCAN+rVV10 in our DFT code (PAW, 480 eV, dipole correction) relaxed up to 6 Å on each side of the interface, and the same atoms of each slab alone, for up to three pairs of endings. The values are those of the pair with the highest work of separation less the cost of its two cuts, which is the potential's less what the bare slabs gain in DFT. Band edges are those of the unstrained bulk crystals in HSE06, plus any spin–orbit shift from r²SCAN in VASP, lined up by the atoms' potentials in each slab's middle, and followed to the interface along any field there.", "check_against_measurements": {"summary": "The valence offsets were compared with published measurements on 103 pairs, whatever face was measured, and the conduction offsets on 40, many of them derived from measured gaps. They were 0.91 and 0.93 eV off (root mean square). Half of the valence offsets were within 0.38 eV, but 19 missed by over 1 eV, and the worst by 3.9 eV. Sorted afterwards, those with a face that is said to be made neutral by a partly filled plane, or with a warning of a field, did no better than predicting no change, and those with a gap of over 6 eV were about 1.2 eV off. The work and the dipole are unchecked. About a fifth of the library was added after this comparison: most of its magnets, ordered alloys and semimetals, every crystal of over 24 atoms, and those with Pr, Nd or a noble gas.", "properties": {"valence offset": {"bar": "missed, with a mean error in a change of 0.92 eV, against a bar of 0.35 and 1.76 for predicting no change", "least_change_taken_as_resolved": "0.95 eV"}, "conduction offset": {"bar": "missed, with a mean error in a change of 0.70 eV, against a bar of 0.35 and 1.42 for predicting no change", "least_change_taken_as_resolved": "0.95 eV"}}}, "known_limit": "Our DFT code often warns that a k-mesh, which is shifted off Γ, lacks the crystal's symmetry. For 107 bulk crystals with that warning, the HSE06 gaps were within 0.1 eV of VASP's. Its effect on the slabs is untested.", "warnings": ["Nothing tests how far the two crystals would react in time, or whether this interface could be grown. Other faces, endings or oxygen contents can give very different values."], "substrate": {"formula": "InTaO4", "space_group": "P2/c", "lattice_lengths_A": [4.837, 5.782, 5.162], "face": "(11-1)", "cells_in_the_ending": 1, "outer_planes_before_relaxing": "O₂, O at 0.4 Å, InTaO at 1.0 Å, InTaO at 1.3 Å", "on_the_relaxed_bare_face": "each element's outermost atom lies at a depth of 0.0 Å for O, 0.8 Å for In and 0.9 Å for Ta", "hse06_gap_eV": 5.36, "r2scan_rvv10_gap_without_spin_orbit_coupling_eV": 4.31, "spin_orbit_coupling_included": true, "bare_ionisation_energy_eV": 8.55, "bare_electron_affinity_eV": 3.19}, "film": {"formula": "HgCdO2", "space_group": "C2/m", "lattice_lengths_A": [6.019, 3.463, 6.466], "face": "(11-1)", "cells_in_the_ending": 1, "outer_planes_before_relaxing": "O, HgCd at 0.6 Å, O at 1.1 Å, O at 2.8 Å", "on_the_relaxed_bare_face": "each element's outermost atom lies at a depth of 0.0 Å for O, 0.3 Å for Hg and 0.4 Å for Cd", "note": "The lattice lengths are the unstrained crystal's, and the bare levels the strained film's.", "hse06_gap_eV": 1.85, "r2scan_rvv10_gap_without_spin_orbit_coupling_eV": 0.79, "spin_orbit_coupling_included": true, "bare_ionisation_energy_eV": 6.07, "bare_electron_affinity_eV": 4.22}, "fit": "2 cells of HgCdO₂(11-1) on 1 of InTaO₄(11-1), with [1-10] along [101], in 47.5 Å² and 136 atoms; the film is strained by +2.8% and +0.3% in the plane and −1.4% along its normal", "values": {"valence_offset_eV": 0.96, "conduction_offset_eV": -2.54, "work_of_separation_J_per_m2": 1.51, "shortest_distance_across_A": 2.09, "interface_dipole_eV": -1.52, "alignment": "straddling (type I), with the lower conduction edge in HgCdO₂ and the higher valence edge in HgCdO₂"}, "standard_errors": {}, "definitions": {"valence_offset_eV": "The film's valence edge less the substrate's.", "conduction_offset_eV": "The film's conduction edge less the substrate's.", "work_of_separation_J_per_m2": "The energy to part the interface into two relaxed slabs, with the film still strained.", "shortest_distance_across_A": "The shortest distance between an atom of the substrate and one of the film.", "interface_dipole_eV": "How far joining raises the film's levels against the substrate's, from where a common vacuum level puts them."}, "search": ["the learned potential PET-MAD, with D3's dispersion, relaxed 32 placings, and has a work of separation of 1.44 J/m² for this one", "InTaO₄ ends, before relaxing and in one cell of its face, in O₂, O at 0.4 Å, InTaO at 1.0 Å, InTaO at 1.3 Å", "HgCdO₂ ends, before relaxing and in one cell of its face, in O, HgCd at 0.6 Å, O at 1.1 Å, O at 2.8 Å"], "other_endings": [], "bonding": "shortest distance across 2.09 Å (O–Ta, the film's atom first); contacts within 1.17 times their covalent radii and 0.7 Å of both atoms' shortest: O–Ta 2.1 per nm² at 2.09 Å, Cd–O 4.2 per nm² at 2.12–2.20 Å, O–In 2.1 per nm² at 2.21 Å", "structure": {"cell_A": [[6.992, 0.0, 0.0], [3.264, 6.795, 0.0], [0.0, 0.0, 53.76]], "symbols": "O O O Ta In O O In Ta O O O O O O Ta In O O In Ta O O O O O O Ta In O O In Ta O O O O O O Ta In O O In Ta O O O O O O Ta In O O In Ta O O O O O O Ta In O O In Ta O O O O Hg Cd O O Hg Cd O O Hg Cd O O Hg Cd O O Hg Cd O O Hg Cd O O Hg Cd O O Hg Cd O O Hg Cd O O Hg Cd O O Hg Cd O O Hg Cd O O Hg Cd O O Hg Cd O O Hg Cd O O Hg Cd O", "substrate_atoms": 72, "positions_from_the_learned_potential_A": [[2.05, 0.81, 7.39], [4.73, 0.9, 7.51], [7.12, 2.93, 7.64], [6.76, 6.57, 8.33], [5.14, 2.87, 8.2], [3.05, 3.4, 8.21], [5.32, 5.09, 8.22], [3.32, 5.52, 8.76], [1.53, 2.2, 8.54], [8.19, 5.46, 9.08], [7.22, 0.72, 9.42], [3.01, 0.87, 9.74], [5.35, 2.68, 10.33], [8.12, 2.79, 10.46], [3.48, 4.8, 10.78], [6.79, 1.38, 11.23], [8.38, 4.74, 11.24], [6.3, 5.24, 11.4], [5.37, 0.14, 11.53], [3.29, 0.63, 11.78], [4.91, 3.99, 11.73], [1.18, 0.56, 12.23], [3.49, 2.6, 12.48], [6.29, 2.71, 12.65], [8.62, 4.55, 13.37], [4.43, 4.65, 13.54], [6.75, 6.7, 13.8], [3.03, 3.24, 14.3], [4.66, 6.62, 14.31], [6.3, 0.32, 14.46], [1.62, 2.02, 14.6], [6.52, 2.51, 14.75], [8.16, 5.89, 14.76], [4.44, 2.42, 15.26], [6.76, 4.48, 15.51], [2.56, 4.58, 15.68], [4.89, 6.42, 16.41], [7.69, 6.53, 16.58], [6.75, 1.79, 16.84], [6.29, 5.12, 17.33], [4.66, 1.7, 17.35], [2.57, 2.19, 17.5], [4.88, 3.89, 17.64], [2.8, 4.39, 17.79], [1.16, 0.97, 17.8], [7.7, 4.3, 18.29], [10.02, 6.36, 18.55], [5.83, 6.46, 18.72], [4.89, 1.5, 19.45], [7.69, 1.61, 19.61], [3.01, 3.69, 19.86], [6.3, 0.17, 20.37], [7.91, 3.58, 20.37], [5.83, 4.09, 20.52], [8.13, 5.78, 20.69], [6.03, 6.25, 20.87], [4.42, 2.87, 20.8], [3.95, 6.2, 21.39], [3.02, 1.44, 21.54], [5.85, 1.57, 21.69], [8.19, 3.41, 22.44], [4.0, 3.49, 22.62], [6.27, 5.56, 23.02], [2.6, 2.05, 23.38], [4.18, 5.38, 23.6], [9.12, 5.99, 23.72], [1.17, 0.84, 23.85], [6.05, 1.36, 23.72], [7.68, 4.63, 23.91], [4.03, 1.3, 24.3], [6.42, 3.22, 24.54], [2.24, 3.43, 24.66], [2.27, 1.18, 46.37], [9.13, 6.02, 46.11], [4.01, 2.53, 45.99], [2.24, 4.05, 45.76], [4.01, 2.42, 43.72], [4.13, 0.5, 43.3], [2.26, 3.89, 43.41], [4.01, 5.36, 42.88], [2.26, 3.57, 41.18], [2.38, 1.69, 40.59], [4.01, 5.09, 40.59], [9.26, 6.61, 40.0], [4.02, 4.59, 38.39], [4.14, 2.71, 37.8], [9.26, 6.11, 37.8], [4.25, 0.83, 37.21], [9.27, 5.61, 35.59], [2.4, 3.73, 35.01], [4.26, 0.33, 35.01], [2.51, 1.85, 34.42], [4.03, 6.63, 32.8], [4.15, 4.74, 32.21], [2.52, 1.35, 32.21], [4.27, 2.87, 31.62], [2.52, 1.02, 29.96], [9.4, 5.94, 29.41], [4.28, 2.49, 29.44], [2.53, 4.03, 28.9], [4.28, 2.15, 27.23], [0.92, 0.25, 26.54], [2.56, 3.61, 26.75], [7.56, 5.16, 25.9], [5.77, 1.18, 46.37], [5.64, 6.02, 46.11], [7.5, 2.53, 45.99], [5.74, 4.05, 45.76], [7.51, 2.42, 43.72], [0.64, 0.5, 43.3], [5.76, 3.89, 43.41], [7.51, 5.36, 42.88], [5.76, 3.57, 41.18], [5.88, 1.69, 40.59], [7.51, 5.09, 40.59], [5.76, 6.61, 40.0], [7.51, 4.59, 38.39], [7.63, 2.71, 37.8], [5.77, 6.11, 37.8], [0.76, 0.83, 37.21], [5.77, 5.61, 35.59], [5.89, 3.73, 35.01], [0.76, 0.33, 35.01], [6.01, 1.85, 34.42], [7.53, 6.63, 32.8], [7.65, 4.74, 32.21], [6.02, 1.35, 32.21], [7.77, 2.87, 31.62], [6.02, 1.03, 29.97], [5.9, 5.92, 29.41], [7.76, 2.49, 29.42], [6.01, 4.02, 28.87], [7.78, 2.12, 27.21], [4.29, 0.27, 26.57], [5.97, 3.59, 26.66], [4.3, 5.18, 25.79]], "relaxed_positions_A": [[2.05, 0.81, 7.39], [4.73, 0.9, 7.51], [7.12, 2.93, 7.64], [6.76, 6.57, 8.33], [5.14, 2.87, 8.2], [3.05, 3.4, 8.21], [5.32, 5.09, 8.22], [3.32, 5.52, 8.76], [1.53, 2.2, 8.54], [8.19, 5.46, 9.08], [7.22, 0.72, 9.42], [3.01, 0.87, 9.74], [5.35, 2.68, 10.33], [8.12, 2.79, 10.46], [3.48, 4.8, 10.78], [6.79, 1.38, 11.23], [8.38, 4.74, 11.24], [6.3, 5.24, 11.4], [5.37, 0.14, 11.53], [3.29, 0.63, 11.78], [4.91, 3.99, 11.73], [1.18, 0.56, 12.23], [3.49, 2.6, 12.48], [6.29, 2.71, 12.65], [8.62, 4.55, 13.37], [4.43, 4.65, 13.54], [6.75, 6.7, 13.8], [3.03, 3.24, 14.3], [4.66, 6.62, 14.31], [6.3, 0.32, 14.46], [1.62, 2.02, 14.6], [6.52, 2.51, 14.75], [8.16, 5.89, 14.76], [4.44, 2.42, 15.26], [6.76, 4.48, 15.51], [2.56, 4.58, 15.68], [4.89, 6.42, 16.41], [7.69, 6.53, 16.58], [6.75, 1.79, 16.84], [6.29, 5.12, 17.33], [4.66, 1.7, 17.35], [2.57, 2.19, 17.5], [4.88, 3.89, 17.64], [2.8, 4.39, 17.79], [1.16, 0.97, 17.8], [7.7, 4.3, 18.29], [10.02, 6.36, 18.55], [5.83, 6.46, 18.72], [4.89, 1.5, 19.45], [7.7, 1.6, 19.62], [3.01, 3.69, 19.87], [6.3, 0.17, 20.37], [7.91, 3.58, 20.37], [5.83, 4.09, 20.53], [8.13, 5.79, 20.71], [6.03, 6.25, 20.86], [4.42, 2.86, 20.8], [3.95, 6.19, 21.41], [3.02, 1.44, 21.55], [5.86, 1.57, 21.69], [8.18, 3.4, 22.46], [4.0, 3.48, 22.63], [6.27, 5.56, 23.03], [2.6, 2.04, 23.39], [4.18, 5.37, 23.6], [9.11, 5.98, 23.74], [1.16, 0.84, 23.88], [6.05, 1.36, 23.72], [7.67, 4.62, 23.91], [4.03, 1.29, 24.33], [6.41, 3.23, 24.55], [2.23, 3.42, 24.67], [2.27, 1.24, 46.36], [9.13, 6.07, 46.09], [4.01, 2.58, 45.97], [2.25, 4.11, 45.75], [4.02, 2.48, 43.71], [4.14, 0.55, 43.29], [2.27, 3.95, 43.39], [4.02, 5.42, 42.87], [2.26, 3.63, 41.17], [2.38, 1.75, 40.58], [4.01, 5.14, 40.58], [9.26, 6.66, 39.99], [4.02, 4.64, 38.37], [4.14, 2.76, 37.79], [9.27, 6.16, 37.79], [4.26, 0.88, 37.2], [9.27, 5.66, 35.58], [2.4, 3.78, 34.99], [4.26, 0.38, 34.99], [2.52, 1.9, 34.4], [4.04, 6.68, 32.79], [4.16, 4.8, 32.2], [2.52, 1.4, 32.2], [4.27, 2.92, 31.61], [2.52, 1.05, 29.96], [9.39, 5.97, 29.41], [4.27, 2.52, 29.43], [2.52, 4.05, 28.9], [4.27, 2.16, 27.23], [0.93, 0.27, 26.54], [2.56, 3.65, 26.75], [7.57, 5.15, 25.93], [5.77, 1.24, 46.36], [5.64, 6.07, 46.09], [7.51, 2.58, 45.97], [5.74, 4.11, 45.75], [7.51, 2.48, 43.71], [0.64, 0.55, 43.29], [5.76, 3.95, 43.39], [7.51, 5.42, 42.87], [5.76, 3.63, 41.17], [5.88, 1.75, 40.58], [7.51, 5.14, 40.58], [5.76, 6.66, 39.99], [7.51, 4.64, 38.37], [7.64, 2.76, 37.79], [5.77, 6.16, 37.79], [0.76, 0.88, 37.2], [5.78, 5.66, 35.58], [5.9, 3.78, 34.99], [0.77, 0.38, 34.99], [6.01, 1.9, 34.4], [7.53, 6.68, 32.79], [7.65, 4.8, 32.2], [6.02, 1.4, 32.2], [7.77, 2.92, 31.61], [6.02, 1.07, 29.97], [5.9, 5.95, 29.4], [7.76, 2.52, 29.41], [6.0, 4.04, 28.88], [7.78, 2.14, 27.22], [4.28, 0.27, 26.57], [5.95, 3.6, 26.67], [4.3, 5.18, 25.8]], "largest_force_eV_per_A": 0.046}, "notes_on_the_results": {"warnings": ["In the slab of HgCdO₂, the elements' potentials have shifted from the bulk's by amounts that differ by 0.26 eV, and their mean places its edges."]}, "run_times": ["structure search with the learned potential PET-MAD and D3 (136 atoms): 408 s on 16 vCPUs (AMD EPYC).", "r²SCAN+rVV10 potentials and edges of a bulk crystal in our DFT code, 2 runs (4 to 12 atoms): 4 to 5 s each on 16 vCPUs (AMD EPYC).", "HSE06 band edges of a bulk crystal in our DFT code, 2 runs (4 to 12 atoms): 6 to 8 s each on 16 vCPUs (AMD EPYC).", "r²SCAN+rVV10 relaxation of a slab in our DFT code, 3 runs (64 to 136 atoms): 82 to 1,099 s each on 16 vCPUs (AMD EPYC, Intel Xeon).", "r²SCAN+rVV10 single point of a slab in our DFT code, 3 runs (64 to 136 atoms): 50 to 297 s each on 16 vCPUs (Intel Xeon)."]}